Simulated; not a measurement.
{"formula": "Ca4PtCu", "space_group": "C2/c", "property": "Bader charges", "method": {"name": "r²SCAN, with Bader's analysis of the density", "program": "our DFT code", "known_error": "In our tests on over 100 crystals, our DFT code's and VASP's mean charges of an element differed by 0.01 e in the median, and by about 0.3 e at most, in perchlorates, where our DFT code's match a calculation with all the electrons."}, "notes": ["Sites are numbered by element in the order of the structure's list, and are given only where an element's atoms differ by 0.05 e or more.", "A Bader charge is not an oxidation state: in a salt it's usually smaller, and in an alloy it also counts how the atoms share the space.", "Our own script averages the atoms' charges, and gives any maximum of the density on a bond between two like atoms of a non-metal or metalloid to those atoms.", "Electrons between the atoms, as in an electride, count as an atom's unless the density has a maximum there.", "The values leave out spin–orbit coupling."], "structure": {"cell": {"a": 9.34, "b": 13.512, "c": 6.665, "beta": 124.77}, "sites": [["Ca", "8f", 0.1233, 0.1749, 0.0939], ["Ca", "8f", 0.2017, 0.4403, 0.2637], ["Pt", "4e", 0, 0.0033, 0.25], ["Cu", "4e", 0, 0.636, 0.25]], "relaxed_in": "r²SCAN", "starting_structure": "a guess, made by putting other elements into a known structure and scaling its cell"}, "values": {"mean_charges_e": {"Ca": 1.18, "Pt": -2.33, "Cu": -2.4}, "charges_of_unlike_sites_e": {"Ca1": 1.21, "Ca2": 1.15}, "mean_basin_volumes_Å3": {"Ca": 19.3, "Pt": 43.3, "Cu": 52.5}}, "ground_state": {"method": "r²SCAN", "program": "our DFT code", "energy_above_hull_meV_per_atom": 73, "magnetic_order": "none"}, "run_times": {"this_property": ["Our DFT code, r²SCAN single point with Bader charges (12 atoms, 288 k-points): 19 s on 16 vCPUs (AMD EPYC)."]}}